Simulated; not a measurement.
{"title": "Electromigration barriers: the Al interstitial in Al3Hf", "crystal": {"formula": "Al3Hf", "structure": "D022", "space group": "I4/mmm (139)", "r²SCAN conventional cell's edges in Å, and its angles": [3.922, 3.922, 8.856, 90.0, 90.0, 90.0]}, "method": "Plane-wave PAW DFT in our DFT code, in a periodic cell of 108 sites, at the perfect crystal's lattice at 0 K, with no spin–orbit coupling or zero-point energy. The learned potential PET-MAD proposed the starting structures, and gives none of the values. Structures and vibrations are r²SCAN's, without spin, with 0.25 eV of Gaussian smearing and k-points about 0.24 Å⁻¹ apart. Energies are single points on an interpolated mesh that is three times as fine, extrapolated from 0.15 eV of smearing to none, each with a search for lower electronic and magnetic states at 0.38 Å⁻¹. PBEsol and RPBE take those structures, scaled to their own volumes of the crystal. The smooth cutoff's middle is 360 eV in r²SCAN and 360 eV in the others. Each energy is corrected to zero pressure, by r²SCAN's stress and bulk modulus.", "lab_check": "This method missed its lab check. The main method differed from the measured values of 12 energies of vacancies' formation and migration by 12% on average; 5 elements' activation energies of self-diffusion by 3% on average; 5 elements' diffusion coefficients at high temperatures by a factor of 6.9 on average (all too low); 7 tracers' activation energies in compounds by 27% on average (5 too high); and 4 tracers' diffusion coefficients in compounds by a factor of 110 on average (all too low). Those are in Al, Co, Cu, Mo, MoSi2, Ni2Si, Ni3Al, NiAl, TiAl and W, and we found no firm value for Ru, Rh or Ir. Only the compounds' tracers were outside our limits. Compounds were taken as exactly stoichiometric, though a slight excess of one element can move their energies by more than these misses.", "our_tests": "In r²SCAN, in five or six crystals of high symmetry, cells of over twice the size moved 24 single defects' formation energies by 2% on average (0.13 eV at most), and 10 vacancies' barriers by 2% (0.08 eV). One of those cells' 9 searches for an interstitial missed its lowest form, by 0.2 eV. Denser k-points moved such energies by under 1% on average, and prefactors by up to threefold. A second search, on another potential, repeated 20 of 20 defects' barriers, and VASP's single points differed on 13 by under 1% on average (0.04 eV at most). A search can still miss a lower form or route. ", "about": "As this defect travels it carries 1 Al atom with it. A migration barrier is the highest saddle of the lowest route found on which the defect advances without end, over the lowest form that has the same atoms, which needn't lie on that route. How much it carries depends on its number too, so the activation energy adds its formation energy, with atoms taken from or given to the bulk. That is an effective energy at 300 °C, with the chemical potentials that the bulk's single defects set at the exact composition. Rates are from classical harmonic transition-state theory, with the forms in equilibrium with each other, and are poor for barriers under about 0.15 eV. All methods use r²SCAN's vibrations of all the free atoms, in which any mode under 1.0 THz counts as that, but for a saddle's unstable one. Diffusion is that of a walk on the listed hops. A hop with no prefactor of its own takes that of r²SCAN's limiting one, and a form with no vibrations of its own takes the entropy of r²SCAN's lowest. The walk's count of parallel paths can be threefold off. The temperatures stand for a working chip, an accelerated test and the hottest step in making its wiring, at zero pressure. The current's force isn't calculated here. Lengths are in Å, volumes in Å³, charges in e and moments in μB. Bader charges are rough, and are left out where the program found their basins unstable.", "search": {"about": "The potential tried the extra atom's hops, alone and in exchange with a neighbour. The defect could have at most two further misplaced atoms or empty sites, within about 5 Å. It sought no saddle over 7 eV. r²SCAN screened the likely hops by single points, and refined the lowest routes by climbing-image elastic bands.", "on the potential": {"forms": 3, "elastic bands": 10}, "in r²SCAN": {"single points": 3, "relaxations": 1, "elastic bands": 2}}, "effective formation energy of its lowest form, eV": {"r²SCAN": 0.96, "PBEsol": 1.07, "RPBE": 0.98, "spread": "0.10 eV, or 10% of their mean size"}, "supercell": [[-11.7659, 0.0, 0.0], [0.0, 11.7659, 0.0], [5.883, -5.883, -13.2842]], "perfect crystal, in r²SCAN": {"Al": {"mean Bader charge": -0.24, "mean Bader volume": 17.03}, "Hf": {"mean Bader charge": 0.74, "mean Bader volume": 17.1}}, "forms, with energies over each method's lowest": [{"form": 1, "energy, eV": {"r²SCAN": 0.0, "PBEsol": 0.0, "RPBE": 0.0}, "in r²SCAN": {"parts": [{"part": "Al interstitial", "neighbours": {"Al": "1 at 2.40, 4 at 2.47", "Hf": "4 at 2.93"}}], "dumbbell": "Al and Al share Al's site, 2.40 Å apart along about ⟨001⟩.", "other atoms far off any site, with that distance": [["Al", 1.2]], "structure": {"elements, in order": "Al82Hf27", "positions": [[-3.9424, 7.8439, -4.428], [-0.0002, 7.8439, -5.6286], [-3.9515, -1.9195, -6.6482], [-0.0001, 7.844, -3.2275], [2.1967, 7.844, -6.7509], [0.0, -1.7252, -6.7509], [-7.824, 7.8439, -4.4281], [-5.8832, 7.8439, -6.6408], [-7.8148, -1.9195, -6.6483], [-5.8831, 9.8175, 0.0141], [-3.9516, 9.8465, -2.208], [-5.8831, 0.0143, -2.2179], [-3.9038, -0.0184, -4.4282], [-2.0027, 0.0292, -6.6482], [-3.9364, 1.9609, -6.6384], [-1.9752, 9.8191, 0.0475], [0.0, 10.0408, -2.1051], [-2.0027, 0.0293, -2.208], [-0.0002, 0.0201, -4.428], [2.0024, 0.0293, -6.6483], [-0.0002, 1.9609, -6.6409], [-9.7908, 9.8191, 0.0479], [-7.8147, 9.8465, -2.2079], [-9.7634, 0.0293, -2.2079], [-7.8625, -0.0184, -4.4281], [-5.8831, 0.0143, -6.6384], [-7.8297, 1.961, -6.6384], [-1.9751, 5.8688, -8.9034], [-0.0001, 5.8872, -11.0596], [-1.9568, -3.922, -11.0596], [-5.883, 1.961, 0.0242], [-3.9365, 1.9609, -2.2179], [-5.8831, 3.9077, -2.2178], [-3.9037, 3.9404, -4.4282], [-2.0026, 3.8927, -6.6482], [-3.9514, 5.8414, -6.6482], [1.9751, 5.8687, -8.9035], [3.9204, 5.8814, -11.0702], [1.9567, -3.922, -11.0597], [-1.9738, 1.9609, 0.0138], [-0.0001, 1.9609, -2.2153], [-2.0026, 3.8926, -2.208], [-0.0002, 3.9017, -4.4279], [2.0024, 3.8925, -6.6483], [0.0, 5.6471, -6.7509], [-5.883, 5.8703, -8.8701], [-3.9205, 5.8814, -11.0701], [-5.8831, -3.9221, -11.0701], [-9.7924, 1.9609, 0.0141], [-7.8297, 1.961, -2.2178], [-9.7636, 3.8926, -2.2079], [-7.8626, 3.9403, -4.428], [-5.8831, 3.9077, -6.6384], [-7.8148, 5.8413, -6.6483], [-1.9752, -1.9469, -8.9037], [0.0, -1.9653, -11.0596], [-1.9626, -0.0016, -11.0701], [-5.883, 5.8703, 0.014], [-3.9514, 5.8414, -2.208], [-5.8831, 7.8439, -2.2153], [1.9751, -1.9469, -8.9039], [3.9204, -1.9595, -11.0702], [1.9625, -0.0016, -11.0702], [-1.9752, 5.8688, 0.0473], [-0.0002, 5.6472, -2.1052], [-2.1969, 7.844, -2.1052], [-5.8831, -1.9484, -8.8704], [-3.9206, -1.9595, -11.0702], [-5.883, 0.0043, -11.0808], [-9.7909, 5.8688, 0.0474], [-7.8148, 5.8414, -2.208], [-9.5693, 7.844, -2.1052], [-1.9737, 1.9609, -8.8701], [-0.0001, 1.9608, -11.0701], [-1.9625, 3.9234, -11.0701], [1.9736, 1.9609, -8.8703], [3.9262, 1.961, -11.0808], [1.9624, 3.9234, -11.0702], [-5.883, 1.961, -8.8803], [-3.9263, 1.9609, -11.0807], [-5.883, 3.9177, -11.0807], [-2.197, -3.922, -6.7509], [0.0, -3.922, -8.7929], [3.9438, -3.9221, -8.8757], [-5.8832, -1.9533, -4.4281], [-3.9335, 0.0113, -8.8644], [-1.8889, -2.0334, -4.4281], [-0.0001, 0.0218, -8.8757], [1.8885, -2.0333, -4.4281], [3.9334, 0.0114, -8.8644], [-7.8325, 0.0114, 0.0082], [-5.8831, 1.961, -4.4281], [-3.9334, 3.9106, -8.8644], [-3.9335, 0.0114, 0.0082], [-1.969, 1.961, -4.4281], [-0.0001, 3.9, -8.8757], [-0.0001, 0.0219, 0.0196], [1.9686, 1.961, -4.4281], [3.9333, 3.9105, -8.8644], [-7.8327, 3.9105, 0.0082], [-5.8832, 5.8751, -4.4281], [-3.9334, 3.9106, 0.0082], [-1.8888, 5.9552, -4.4281], [-0.0001, 3.9, 0.0197], [1.8885, 5.9552, -4.4281], [-7.8221, 7.8439, 0.0196], [-3.944, 7.8439, 0.0196], [0.0, 7.844, -0.0632], [-3.944, -3.9221, -8.8757]]}}}], "hops, with energies likewise": [{"hop": 1, "from form": 1, "to form": 1, "moves": ["Al goes 2.06 Å, from off the sites to Al's site", "Al goes 2.06 Å, from Al's site to off the sites", "Al goes 1.2 Å along about ⟨001⟩, from off the sites to Al's site", "Al goes 1.2 Å along about ⟨001⟩, from Al's site to off the sites"], "saddle, eV": {"r²SCAN": 1.18, "PBEsol": 1.12, "RPBE": 1.04}, "r²SCAN Vineyard prefactor from form 1, THz": 2.7}, {"hop": 2, "from form": 1, "to form": 1, "moves": ["Al goes 2.17 Å, from off the sites to Al's site", "Al goes 2.17 Å, from Al's site to off the sites", "Al goes 1.15 Å along about ⟨001⟩, from off the sites to Al's site", "Al goes 1.15 Å along about ⟨001⟩, from Al's site to off the sites"], "saddle, eV": {"r²SCAN": 1.39, "PBEsol": 1.4, "RPBE": 1.27}, "r²SCAN Vineyard prefactor from form 1, THz": 2.2}], "directions": {"in the basal plane": {"the hops in one period of r²SCAN's route, each in some orientation and sense": [1], "limiting hop": {"r²SCAN": 1, "PBEsol": 1, "RPBE": 1}, "migration barrier, eV": {"r²SCAN": 1.18, "PBEsol": 1.12, "RPBE": 1.04, "spread": "0.14 eV, or 13% of their mean size"}, "activation energy, with its formation, eV": {"r²SCAN": 2.15, "PBEsol": 2.19, "RPBE": 2.02, "spread": "0.17 eV, or 8% of their mean size"}, "r²SCAN migration volume": 4.2, "rates": {"r²SCAN unstable mode, i THz": 3.7, "r²SCAN Vineyard prefactor from form 1, in the fixed cell, THz": 2.7, "prefactor with thermal expansion, as used, THz": 8.5, "log10 of the passages over one such saddle each way, per second, over the number of defects in the lowest form": {"100 °C": {"r²SCAN": -3.1, "PBEsol": -2.3, "RPBE": -1.1, "spread": 2.0}, "300 °C": {"r²SCAN": 2.5, "PBEsol": 3.0, "RPBE": 3.8, "spread": 1.3}, "400 °C": {"r²SCAN": 4.1, "PBEsol": 4.5, "RPBE": 5.1, "spread": 1.0}}}, "log10 of the defect's own diffusion coefficient at 300 °C, in cm²/s": {"r²SCAN": -12.3, "PBEsol": -11.8, "RPBE": -11.0}, "limiting saddle, in r²SCAN": {"moving atoms": [{"element": "Al", "off the straight line": 0.06, "neighbours": {"Al": "2 at 2.44, 1 at 2.54, 1 at 2.56, 1 at 2.75", "Hf": "1 at 2.80, 2 at 2.87"}}, {"element": "Al", "off the straight line": 0.06, "neighbours": {"Al": "2 at 2.44, 1 at 2.54, 1 at 2.56, 1 at 2.75", "Hf": "1 at 2.80, 2 at 2.87"}}, {"element": "Al", "off the straight line": 0.02, "neighbours": {"Al": "1 at 2.56, 4 at 2.58", "Hf": "2 at 2.81, 2 at 2.86"}}, {"element": "Al", "off the straight line": 0.02, "neighbours": {"Al": "1 at 2.56, 4 at 2.58", "Hf": "2 at 2.81, 2 at 2.86"}}], "structure": {"elements, in order": "Al82Hf27", "positions": [[-3.9221, 7.8439, -4.3756], [-0.0262, 7.8439, -5.163], [-3.9221, -1.9226, -6.6304], [0.69, 7.8439, -2.7059], [1.9609, 7.844, -6.8065], [-0.0013, -1.8505, -6.7141], [-7.818, 7.8439, -5.163], [-5.759, 7.8439, -6.7062], [-7.843, -1.8505, -6.7141], [-5.8726, 9.8249, 0.0537], [-3.9221, 9.8201, -2.1908], [-5.8153, 0.0493, -2.203], [-3.9221, -0.0255, -4.4391], [-1.9791, 0.0153, -6.6354], [-3.9221, 1.9609, -6.6362], [-1.9716, 9.8249, 0.0537], [-0.0918, 10.0865, -2.1333], [-2.0289, 0.0493, -2.203], [0.0006, 0.0132, -4.4531], [1.9609, 0.0281, -6.6441], [-0.0124, 1.9609, -6.6369], [-9.8051, 9.7905, -0.089], [-7.7523, 10.0865, -2.1333], [-9.8051, 0.0619, -2.1954], [-7.8447, 0.0133, -4.4531], [-5.8651, 0.0153, -6.6354], [-7.8318, 1.9609, -6.6369], [-1.9723, 5.8684, -8.8897], [-0.0005, 5.8837, -11.0534], [-1.9651, -3.922, -11.0507], [-5.872, 1.9609, 0.0439], [-3.9221, 1.961, -2.2081], [-5.8153, 3.8727, -2.203], [-3.9221, 3.9474, -4.4391], [-1.9791, 3.9066, -6.6355], [-3.9221, 5.8445, -6.6304], [1.9609, 5.8678, -8.9227], [3.9223, 5.8836, -11.0534], [1.9609, -3.922, -11.05], [-1.9722, 1.9609, 0.0439], [-0.0211, 1.961, -2.2086], [-2.0289, 3.8726, -2.203], [0.0006, 3.9086, -4.4532], [1.9609, 3.8937, -6.6441], [-0.0012, 5.7724, -6.7142], [-5.8718, 5.8684, -8.8896], [-3.9221, 5.8692, -11.0674], [-5.8791, -3.922, -11.0507], [-9.8051, 1.9609, 0.0328], [-7.823, 1.9609, -2.2086], [-9.8051, 3.86, -2.1954], [-7.8447, 3.9086, -4.4531], [-5.8651, 3.9066, -6.6354], [-7.843, 5.7724, -6.7141], [-1.9724, -1.9465, -8.8897], [-0.0004, -1.9617, -11.0534], [-1.971, 0.0021, -11.0729], [-5.8725, 5.863, 0.0537], [-3.9221, 5.8677, -2.1908], [-5.8408, 7.844, -2.1747], [1.9609, -1.9458, -8.9227], [3.9222, -1.9618, -11.0534], [1.9609, 0.0036, -11.0598], [-1.9716, 5.863, 0.0536], [-0.0918, 5.6012, -2.1333], [-2.0034, 7.8439, -2.1747], [-5.8718, -1.9465, -8.8896], [-3.9221, -1.9473, -11.0674], [-5.8731, 0.0021, -11.0729], [-9.8051, 5.8973, -0.0891], [-7.7524, 5.6013, -2.1333], [-8.5343, 7.844, -2.7059], [-1.9675, 1.961, -8.8751], [0.0, 1.9609, -11.0641], [-1.971, 3.9198, -11.0729], [1.9609, 1.961, -8.8645], [3.9218, 1.961, -11.0641], [1.9609, 3.9183, -11.0598], [-5.8766, 1.961, -8.875], [-3.9221, 1.9609, -11.0931], [-5.8731, 3.9198, -11.0729], [-2.0852, -3.9221, -6.7062], [-0.0124, -3.922, -8.842], [3.9342, -3.922, -8.8419], [-5.9222, -1.9909, -4.4151], [-3.9221, 0.0117, -8.8549], [-1.9219, -1.9909, -4.4151], [-0.0055, 0.0121, -8.8565], [1.9609, -2.0029, -4.4182], [3.9272, 0.0121, -8.8565], [-7.838, 0.0274, 0.0359], [-5.867, 1.9609, -4.4259], [-3.9221, 3.9102, -8.8549], [-3.9221, 0.0124, 0.0229], [-1.9772, 1.961, -4.4259], [-0.0055, 3.9098, -8.8565], [-0.0062, 0.0274, 0.0359], [1.9609, 1.9609, -4.4238], [3.9273, 3.9098, -8.8565], [-7.838, 3.8945, 0.0359], [-5.9222, 5.9128, -4.4151], [-3.9221, 3.9095, 0.023], [-1.9219, 5.9128, -4.4151], [-0.0062, 3.8945, 0.0359], [1.9609, 5.9248, -4.4182], [-7.8072, 7.8439, -0.0017], [-3.9221, 7.8439, 0.0124], [-0.0369, 7.8439, -0.0017], [-3.9221, -3.922, -8.8586]]}}}, "along c": {"the hops in one period of r²SCAN's route, each in some orientation and sense": [2], "limiting hop": {"r²SCAN": 2, "PBEsol": 2, "RPBE": 2}, "migration barrier, eV": {"r²SCAN": 1.39, "PBEsol": 1.4, "RPBE": 1.27, "spread": "0.12 eV, or 9% of their mean size"}, "activation energy, with its formation, eV": {"r²SCAN": 2.36, "PBEsol": 2.46, "RPBE": 2.25, "spread": "0.21 eV, or 9% of their mean size"}, "r²SCAN migration volume": 5.4, "rates": {"r²SCAN unstable mode, i THz": 2.9, "r²SCAN Vineyard prefactor from form 1, in the fixed cell, THz": 2.2, "prefactor with thermal expansion, as used, THz": 10.0, "log10 of the passages over one such saddle each way, per second, over the number of defects in the lowest form": {"100 °C": {"r²SCAN": -5.8, "PBEsol": -5.9, "RPBE": -4.2, "spread": 1.7}, "300 °C": {"r²SCAN": 0.7, "PBEsol": 0.7, "RPBE": 1.8, "spread": 1.1}, "400 °C": {"r²SCAN": 2.6, "PBEsol": 2.5, "RPBE": 3.5, "spread": 1.0}}}, "log10 of the defect's own diffusion coefficient at 300 °C, in cm²/s": {"r²SCAN": -13.4, "PBEsol": -13.4, "RPBE": -12.3}, "limiting saddle, in r²SCAN": {"moving atoms": [{"element": "Al", "off the straight line": 0.06, "neighbours": {"Al": "1 at 2.42, 1 at 2.49, 1 at 2.51, 1 at 2.53, 1 at 2.68", "Hf": "1 at 2.81, 1 at 2.85, 1 at 2.94"}}, {"element": "Al", "off the straight line": 0.06, "neighbours": {"Al": "1 at 2.42, 1 at 2.49, 1 at 2.51, 1 at 2.53, 1 at 2.68", "Hf": "1 at 2.81, 1 at 2.85, 1 at 2.94"}}, {"element": "Al", "off the straight line": 0.01, "neighbours": {"Al": "1 at 2.49, 4 at 2.53", "Hf": "2 at 2.85, 2 at 2.88"}}, {"element": "Al", "off the straight line": 0.01, "neighbours": {"Al": "1 at 2.49, 4 at 2.53", "Hf": "2 at 2.85, 2 at 2.88"}}], "structure": {"elements, in order": "Al82Hf27", "positions": [[-3.9075, 7.8423, -4.3291], [0.0002, 7.8449, -5.3327], [-3.9489, -1.9458, -6.6409], [-0.5467, 7.7803, -2.9084], [2.1, 7.8369, -6.735], [-0.003, -1.8203, -6.7373], [-7.8552, 7.8193, -4.4155], [-5.8788, 7.8354, -6.6296], [-7.8386, -1.9468, -6.6502], [-5.9264, 9.8069, 0.0378], [-4.2396, 9.8649, -2.2946], [-5.9482, 0.0522, -2.2285], [-3.945, -0.0133, -4.4629], [-1.995, 0.0098, -6.6472], [-3.9402, 1.9535, -6.6362], [-1.9602, 9.8053, 0.9046], [0.2701, 10.0752, -2.214], [-1.9821, 0.0711, -2.252], [0.0147, 0.0202, -4.4861], [1.9819, 0.0109, -6.6497], [-0.0047, 1.9508, -6.6471], [-9.7848, 9.8197, 0.058], [-7.8527, 9.8124, -2.2066], [-9.694, 0.111, -2.214], [-7.8611, -0.0088, -4.4635], [-5.8901, 0.0053, -6.6455], [-7.8405, 1.9634, -6.6491], [-1.9767, 5.8757, -8.8891], [-0.0171, 5.905, -11.0644], [-1.9587, -3.9184, -11.0631], [-5.8596, 1.9466, 0.0098], [-3.9539, 1.9486, -2.2205], [-5.848, 3.957, -2.214], [-3.9213, 3.9259, -4.4205], [-1.9939, 3.8927, -6.6441], [-3.9354, 5.8558, -6.635], [1.9551, 5.8771, -8.8562], [3.9148, 6.022, -10.9772], [1.9317, -3.9149, -11.0699], [-1.9857, 1.9498, -0.0126], [0.0073, 1.9523, -2.2214], [-2.0111, 3.8867, -2.2221], [0.0019, 3.8786, -4.4659], [1.983, 3.9049, -6.6478], [-0.0174, 5.7338, -6.732], [-5.8781, 5.882, -8.8077], [-3.9112, 5.9039, -11.0626], [-5.8689, -3.9166, -11.0621], [-9.8138, 1.9439, 0.0354], [-7.8005, 2.0045, -2.214], [-9.7528, 3.8569, -2.1995], [-7.8584, 3.9454, -4.4379], [-5.8904, 3.9127, -6.6405], [-7.8369, 5.8538, -6.6423], [-1.9767, -1.958, -8.8792], [-0.0093, -1.9684, -11.0718], [-1.9685, -0.0182, -11.076], [-5.8791, 5.8838, -0.0076], [-3.8702, 5.9348, -2.214], [-5.9183, 7.7939, -2.206], [1.9599, -1.956, -8.9045], [3.9134, -1.9567, -11.0827], [1.9338, -0.0134, -11.0772], [-1.9627, 5.8975, -0.0989], [0.0598, 5.5654, -2.1335], [-2.0247, 9.2583, -1.5196], [-5.8823, -1.9602, -8.8561], [-3.9168, -1.968, -11.0668], [-5.8678, -0.0269, -11.0713], [-9.8183, 5.86, 0.0347], [-7.8564, 5.8512, -2.2076], [-9.7339, 7.8229, -2.1761], [-1.9742, 1.9479, -8.8562], [-0.0293, 1.9281, -11.0682], [-1.9712, 3.9173, -11.0652], [1.9536, 1.9453, -8.8232], [3.9188, 1.8008, -10.9901], [1.8117, 3.9046, -10.9802], [-5.8801, 1.9453, -8.833], [-3.9123, 1.9271, -11.0651], [-5.7423, 3.919, -10.975], [-2.1212, -3.9251, -6.7222], [-0.0101, -3.9215, -8.8255], [3.9274, -3.9165, -8.8561], [-5.9243, -1.9727, -4.4549], [-3.9273, -0.0053, -8.8561], [-1.9151, -1.981, -4.4065], [-0.0124, 0.0002, -8.8668], [1.9187, -2.0161, -4.4456], [3.9223, -0.0097, -8.8526], [-7.8407, 0.0181, 0.0095], [-5.899, 1.9702, -4.4358], [-3.9219, 3.9096, -8.8454], [-3.8891, -0.0712, -0.0012], [-1.9771, 1.9446, -4.4327], [-0.0187, 3.9034, -8.8561], [-0.0552, -0.0423, 0.0176], [1.979, 1.9643, -4.4376], [3.9224, 3.9119, -8.8867], [-7.8348, 3.906, 0.0078], [-5.8823, 5.8793, -4.4281], [-3.9257, 3.9227, 0.0001], [-1.9098, 5.8777, -4.4567], [-0.0117, 3.8808, 0.0269], [1.8897, 5.9159, -4.4268], [-7.8604, 7.8279, 0.0046], [-3.9273, 7.8952, 0.0286], [-0.0201, 7.8899, -0.0215], [-3.9317, -3.9216, -8.8597]]}}}}, "for reference, copper's vacancy, calculated alike": {"migration barrier, eV": {"r²SCAN": 0.81, "PBEsol": 0.82, "RPBE": 0.69}, "activation energy, with its formation, eV": {"r²SCAN": 1.96, "PBEsol": 2.07, "RPBE": 1.68}}, "run_times": ["r²SCAN relaxation of the crystal, and its stresses in each functional, in our DFT code (4 atoms): 100 s on 16 vCPUs (AMD EPYC).", "r²SCAN relaxation in our DFT code, 2 runs (108 to 109 atoms): 12 to 48 s each on 16 vCPUs (AMD EPYC).", "r²SCAN single point, with a search for lower electronic states, in our DFT code (108 atoms): 334 s on 16 vCPUs (AMD EPYC).", "PBEsol single point, with a search for lower electronic states, in our DFT code (108 atoms): 207 s on 16 vCPUs (AMD EPYC).", "RPBE single point, with a search for lower electronic states, in our DFT code (108 atoms): 196 s on 16 vCPUs (AMD EPYC).", "r²SCAN vibrations in our DFT code, 5 runs (108 to 109 atoms): 12 to 268 s each on one H200.", "search for forms and paths on a learned potential (109 atoms): 685 s on 16 vCPUs (AMD EPYC).", "r²SCAN single points on proposed structures in our DFT code (109 atoms): 98 s on 16 vCPUs (AMD EPYC).", "r²SCAN climbing-image elastic band in our DFT code, 2 runs (109 atoms): 17 to 19 s each on one H200.", "r²SCAN single point, with a search for lower electronic states, in our DFT code, 3 runs (109 atoms): 17 to 19 s each on one H200.", "PBEsol single point, with a search for lower electronic states, in our DFT code, 3 runs (109 atoms): 15 to 24 s each on one H200.", "RPBE single point, with a search for lower electronic states, in our DFT code, 3 runs (109 atoms): 14 to 18 s each on one H200."]}